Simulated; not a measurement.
{"material": "P4₂/mnm SnO₂(110) on F-43m BAs(110)", "family": "junctions of semiconductors and insulators", "design": {"substrate": "BAs", "film": "SnO2", "fit": 1}, "method": "One abrupt interface between two stoichiometric slabs in vacuum, at 0 K, with the film strained to the substrate. Indices are on the axes of each space group's standard setting. Each crystal was relaxed beforehand in r²SCAN+rVV10 in VASP. The learned potential PET-MAD ranked its faces and endings, and with D3 chose the arrangement, and but for magnetic metals and some other magnets set the film's thinning and inner displacements and each slab's far face, which DFT holds as they are. r²SCAN+rVV10 in our DFT code (PAW, 480 eV, dipole correction) relaxed up to 6 Å on each side of the interface, and the same atoms of each slab alone, for up to three pairs of endings. The values are those of the pair with the highest work of separation less the cost of its two cuts, which is the potential's less what the bare slabs gain in DFT. Band edges are those of the unstrained bulk crystals in HSE06, plus any spin–orbit shift from r²SCAN in VASP, lined up by the atoms' potentials in each slab's middle, and followed to the interface along any field there.", "check_against_measurements": {"summary": "The valence offsets were compared with published measurements on 103 pairs, whatever face was measured, and the conduction offsets on 40, many of them derived from measured gaps. They were 0.91 and 0.93 eV off (root mean square). Half of the valence offsets were within 0.38 eV, but 19 missed by over 1 eV, and the worst by 3.9 eV. Sorted afterwards, those with a face that is said to be made neutral by a partly filled plane, or with a warning of a field, did no better than predicting no change, and those with a gap of over 6 eV were about 1.2 eV off. The work and the dipole are unchecked. About a fifth of the library was added after this comparison: most of its magnets, ordered alloys and semimetals, every crystal of over 24 atoms, and those with Pr, Nd or a noble gas.", "properties": {"valence offset": {"bar": "missed, with a mean error in a change of 0.92 eV, against a bar of 0.35 and 1.76 for predicting no change", "least_change_taken_as_resolved": "0.95 eV"}, "conduction offset": {"bar": "missed, with a mean error in a change of 0.70 eV, against a bar of 0.35 and 1.42 for predicting no change", "least_change_taken_as_resolved": "0.95 eV"}}}, "known_limit": "Our DFT code often warns that a k-mesh, which is shifted off Γ, lacks the crystal's symmetry. For 107 bulk crystals with that warning, the HSE06 gaps were within 0.1 eV of VASP's. Its effect on the slabs is untested.", "warnings": ["Nothing tests how far the two crystals would react in time, or whether this interface could be grown. Other faces, endings or oxygen contents can give very different values."], "caution": "Some of these results are doubtful; see the notes after them.", "substrate": {"formula": "BAs", "space_group": "F-43m", "lattice_lengths_A": [4.78, 4.78, 4.78], "face": "(110)", "cells_in_the_ending": 1, "outer_planes_before_relaxing": "BAs, BAs at 1.7 Å", "on_the_relaxed_bare_face": "each element's outermost atom lies at a depth of 0.0 Å for As and 0.5 Å for B", "hse06_gap_eV": 1.75, "r2scan_rvv10_gap_without_spin_orbit_coupling_eV": 1.34, "spin_orbit_coupling_included": true, "bare_ionisation_energy_eV": 5.45, "bare_electron_affinity_eV": 3.69}, "film": {"formula": "SnO2", "space_group": "P4_2/mnm", "lattice_lengths_A": [4.752, 4.752, 3.205], "face": "(110)", "cells_in_the_ending": 1, "outer_planes_before_relaxing": "O, Sn₂O₂ at 1.3 Å, O at 2.6 Å", "on_the_relaxed_bare_face": "each element's outermost atom lies at a depth of 0.0 Å for O and 1.2 Å for Sn", "note": "The lattice lengths are the unstrained crystal's, and the bare levels the strained film's.", "hse06_gap_eV": 2.85, "r2scan_rvv10_gap_without_spin_orbit_coupling_eV": 1.75, "spin_orbit_coupling_included": true, "bare_ionisation_energy_eV": 9.13, "bare_electron_affinity_eV": 6.28}, "fit": "3 cells of SnO₂(110) on 4 of BAs(110), with [1-10] along [1-10], in 64.6 Å² and 220 atoms; the film is strained by +0.6% and −0.6% in the plane and +0.4% along its normal", "values": {"valence_offset_eV": -2.74, "conduction_offset_eV": -1.65, "work_of_separation_J_per_m2": 1.27, "shortest_distance_across_A": 1.39, "interface_dipole_eV": 0.94, "alignment": "staggered (type II), with the lower conduction edge in SnO₂ and the higher valence edge in BAs"}, "standard_errors": {"valence_offset_eV": 0.2, "conduction_offset_eV": 0.2, "interface_dipole_eV": 0.2}, "definitions": {"valence_offset_eV": "The film's valence edge less the substrate's.", "conduction_offset_eV": "The film's conduction edge less the substrate's.", "work_of_separation_J_per_m2": "The energy to part the interface into two relaxed slabs, with the film still strained.", "shortest_distance_across_A": "The shortest distance between an atom of the substrate and one of the film.", "interface_dipole_eV": "How far joining raises the film's levels against the substrate's, from where a common vacuum level puts them.", "standard_errors": "Rough allowances for tied endings, a field in a slab, charge in r²SCAN's bands or a semimetal's gap on the k-mesh. They aren't statistical, and leave out the method's own error."}, "search": ["the learned potential PET-MAD, with D3's dispersion, relaxed 32 placings, and has a work of separation of 1.25 J/m² for this one", "BAs ends, before relaxing and in one cell of its face, in BAs, BAs at 1.7 Å", "SnO₂ ends, before relaxing and in one cell of its face, in O, Sn₂O₂ at 1.3 Å, O at 2.6 Å"], "other_endings": [], "bonding": "shortest distance across 1.39 Å (O–B, the film's atom first); contacts within 1.17 times their covalent radii and 0.7 Å of both atoms' shortest: O–B 3.1 per nm² at 1.39–1.41 Å, O–As 1.5 per nm² at 1.80 Å, Sn–B 1.5 per nm² at 2.49 Å, Sn–As 3.1 per nm² at 2.76–2.79 Å", "structure": {"cell_A": [[6.761, 0.0, 0.0], [0.0, 9.561, 0.0], [0.0, 0.0, 57.6]], "symbols": "B As B As B As B As B As B As B As B As B As B As B As B As B As B As B As B As B As B As B As B As B As B As B As B As B As B As B As B As B As B As B As B As B As B As B As B As B As B As B As B As B As B As B As B As B As B As B As B As B As B As B As B As B As B As B As B As O Sn Sn O O O O Sn Sn O O O O Sn Sn O O O O Sn Sn O O O O Sn Sn O O O O Sn Sn O O O O Sn Sn O O O O Sn Sn O O O O Sn Sn O O O O Sn Sn O O O O Sn Sn O O O O Sn Sn O O O O Sn Sn O O O O Sn Sn O O O O Sn Sn O O O O Sn Sn O O O O Sn Sn O O O O Sn Sn O O O", "substrate_atoms": 112, "positions_from_the_learned_potential_A": [[1.69, 2.12, 7.8], [6.76, 1.12, 7.27], [6.76, 4.78, 9.1], [1.69, 3.61, 9.11], [1.69, 2.38, 10.82], [0.0, 1.19, 10.8], [0.0, 0.0, 12.49], [1.69, 3.59, 12.49], [1.69, 2.39, 14.18], [0.0, 1.2, 14.18], [0.0, 0.0, 15.87], [1.69, 3.59, 15.87], [1.69, 2.39, 17.56], [0.0, 1.2, 17.56], [0.0, 4.78, 19.25], [1.69, 3.59, 19.25], [1.69, 2.39, 20.94], [0.0, 1.2, 20.94], [0.0, 0.0, 22.63], [1.69, 3.59, 22.63], [1.69, 2.39, 24.32], [0.0, 1.2, 24.32], [0.01, 9.53, 25.98], [1.68, 3.62, 25.98], [1.69, 2.43, 27.63], [0.01, 1.23, 27.61], [0.05, 9.39, 29.01], [1.71, 3.42, 29.48], [1.69, 6.9, 7.8], [6.76, 5.9, 7.27], [6.76, 9.56, 9.1], [1.69, 8.39, 9.11], [1.69, 7.16, 10.82], [0.0, 5.97, 10.8], [0.0, 4.78, 12.49], [1.69, 8.37, 12.49], [1.69, 7.17, 14.18], [0.0, 5.98, 14.18], [0.0, 4.78, 15.87], [1.69, 8.37, 15.87], [1.69, 7.17, 17.56], [0.0, 5.98, 17.56], [0.0, 9.56, 19.25], [1.69, 8.37, 19.25], [1.69, 7.17, 20.94], [0.0, 5.98, 20.94], [0.0, 4.78, 22.63], [1.69, 8.37, 22.63], [1.69, 7.17, 24.32], [0.0, 5.98, 24.32], [0.0, 4.8, 26.0], [1.7, 8.34, 26.03], [1.71, 7.18, 27.78], [0.03, 5.98, 27.75], [0.05, 4.46, 29.06], [1.72, 8.46, 29.49], [5.07, 2.12, 7.8], [3.38, 1.12, 7.27], [3.38, 4.78, 9.1], [5.07, 3.61, 9.11], [5.07, 2.38, 10.82], [3.38, 1.19, 10.8], [3.38, 0.0, 12.49], [5.07, 3.59, 12.49], [5.07, 2.39, 14.18], [3.38, 1.2, 14.18], [3.38, 0.0, 15.87], [5.07, 3.59, 15.87], [5.07, 2.39, 17.56], [3.38, 1.2, 17.56], [3.38, 4.78, 19.25], [5.07, 3.59, 19.25], [5.07, 2.39, 20.94], [3.38, 1.2, 20.94], [3.38, 0.0, 22.63], [5.07, 3.59, 22.63], [5.07, 2.39, 24.32], [3.38, 1.2, 24.32], [3.37, 9.54, 25.99], [5.07, 3.61, 26.0], [5.06, 2.33, 27.62], [3.34, 1.25, 27.6], [3.43, 0.25, 29.36], [5.09, 3.45, 29.32], [5.07, 6.9, 7.8], [3.38, 5.9, 7.27], [3.38, 9.56, 9.1], [5.07, 8.39, 9.11], [5.07, 7.16, 10.82], [3.38, 5.97, 10.8], [3.38, 4.78, 12.49], [5.07, 8.37, 12.49], [5.07, 7.17, 14.18], [3.38, 5.98, 14.18], [3.38, 4.78, 15.87], [5.07, 8.37, 15.87], [5.07, 7.17, 17.56], [3.38, 5.98, 17.56], [3.38, 9.56, 19.25], [5.07, 8.37, 19.25], [5.07, 7.17, 20.94], [3.38, 5.98, 20.94], [3.38, 4.78, 22.63], [5.07, 8.37, 22.63], [5.07, 7.17, 24.32], [3.38, 5.98, 24.32], [3.37, 4.79, 26.03], [5.07, 8.35, 26.01], [5.05, 7.08, 27.71], [3.36, 5.94, 27.78], [3.5, 4.71, 29.46], [5.01, 8.5, 29.15], [1.02, 8.13, 50.33], [4.41, 8.13, 48.89], [1.03, 0.17, 49.15], [3.16, 0.17, 49.15], [5.66, 0.17, 49.14], [1.03, 8.13, 47.71], [4.4, 8.13, 46.89], [1.03, 8.13, 45.66], [4.41, 0.17, 45.57], [6.47, 0.16, 45.61], [2.35, 0.17, 45.61], [4.41, 8.13, 44.31], [1.03, 8.13, 43.56], [4.41, 8.13, 42.25], [1.03, 0.17, 42.25], [3.1, 0.16, 42.25], [5.72, 0.17, 42.25], [1.03, 8.13, 40.94], [4.41, 8.13, 40.19], [1.03, 8.13, 38.88], [4.41, 0.17, 38.88], [6.48, 0.16, 38.88], [2.34, 0.17, 38.87], [4.41, 8.13, 37.56], [1.03, 8.13, 36.81], [4.42, 8.13, 35.54], [1.02, 0.17, 35.51], [3.09, 0.16, 35.41], [5.71, 0.18, 35.48], [0.88, 8.13, 34.18], [4.56, 8.13, 33.45], [0.99, 8.13, 32.13], [4.41, 0.13, 32.18], [6.5, 0.28, 31.89], [2.33, 0.12, 32.38], [4.69, 8.02, 30.88], [1.02, 1.76, 50.33], [4.41, 1.76, 48.89], [1.03, 3.35, 49.15], [3.16, 3.35, 49.15], [5.66, 3.35, 49.14], [1.03, 1.76, 47.71], [4.4, 1.76, 46.89], [1.03, 1.76, 45.66], [4.41, 3.35, 45.57], [6.47, 3.35, 45.61], [2.35, 3.35, 45.61], [4.41, 1.76, 44.31], [1.03, 1.76, 43.56], [4.41, 1.76, 42.25], [1.03, 3.35, 42.25], [3.1, 3.35, 42.25], [5.72, 3.36, 42.25], [1.03, 1.76, 40.94], [4.41, 1.76, 40.19], [1.03, 1.76, 38.88], [4.41, 3.35, 38.88], [6.48, 3.35, 38.88], [2.34, 3.36, 38.87], [4.41, 1.76, 37.56], [1.03, 1.76, 36.81], [4.4, 1.76, 35.51], [1.02, 3.34, 35.55], [3.09, 3.35, 35.44], [5.71, 3.35, 35.48], [0.98, 1.77, 34.21], [4.5, 1.78, 33.31], [1.15, 1.79, 32.19], [4.54, 3.37, 31.99], [6.63, 3.4, 32.16], [2.48, 3.37, 32.32], [3.78, 1.03, 30.46], [1.02, 4.95, 50.33], [4.41, 4.95, 48.89], [1.03, 6.54, 49.15], [3.16, 6.54, 49.15], [5.66, 6.54, 49.14], [1.03, 4.94, 47.71], [4.4, 4.95, 46.89], [1.03, 4.95, 45.66], [4.41, 6.54, 45.57], [6.47, 6.54, 45.61], [2.35, 6.54, 45.61], [4.41, 4.95, 44.31], [1.03, 4.95, 43.56], [4.41, 4.95, 42.25], [1.03, 6.54, 42.25], [3.1, 6.53, 42.25], [5.72, 6.55, 42.25], [1.03, 4.95, 40.94], [4.41, 4.95, 40.19], [1.03, 4.95, 38.88], [4.41, 6.54, 38.88], [6.48, 6.53, 38.88], [2.34, 6.55, 38.87], [4.41, 4.95, 37.56], [1.03, 4.95, 36.81], [4.41, 4.94, 35.53], [1.02, 6.55, 35.55], [3.1, 6.54, 35.42], [5.71, 6.52, 35.49], [0.99, 4.95, 34.27], [4.53, 4.89, 33.38], [1.18, 4.96, 32.3], [4.44, 6.51, 32.22], [6.54, 6.41, 31.93], [2.37, 6.61, 32.36], [3.79, 5.2, 30.77]], "relaxed_positions_A": [[1.69, 2.12, 7.8], [6.76, 1.12, 7.27], [6.76, 4.78, 9.1], [1.69, 3.61, 9.11], [1.69, 2.38, 10.82], [0.0, 1.19, 10.8], [0.0, 0.0, 12.49], [1.69, 3.59, 12.49], [1.69, 2.39, 14.18], [0.0, 1.2, 14.18], [0.0, 0.0, 15.87], [1.69, 3.59, 15.87], [1.69, 2.39, 17.56], [0.0, 1.2, 17.56], [0.0, 4.78, 19.25], [1.69, 3.59, 19.25], [1.69, 2.39, 20.94], [0.0, 1.2, 20.94], [0.0, 0.0, 22.63], [1.69, 3.59, 22.63], [1.69, 2.39, 24.32], [0.0, 1.2, 24.32], [0.01, 9.51, 25.97], [1.69, 3.62, 25.98], [1.71, 2.4, 27.6], [0.02, 1.23, 27.6], [0.03, 9.4, 29.02], [1.76, 3.33, 29.4], [1.69, 6.9, 7.8], [6.76, 5.9, 7.27], [6.76, 9.56, 9.1], [1.69, 8.39, 9.11], [1.69, 7.16, 10.82], [0.0, 5.97, 10.8], [0.0, 4.78, 12.49], [1.69, 8.37, 12.49], [1.69, 7.17, 14.18], [0.0, 5.98, 14.18], [0.0, 4.78, 15.87], [1.69, 8.37, 15.87], [1.69, 7.17, 17.56], [0.0, 5.98, 17.56], [0.0, 9.56, 19.25], [1.69, 8.37, 19.25], [1.69, 7.17, 20.94], [0.0, 5.98, 20.94], [0.0, 4.78, 22.63], [1.69, 8.37, 22.63], [1.69, 7.17, 24.32], [0.0, 5.98, 24.32], [0.02, 4.81, 26.05], [1.71, 8.34, 26.04], [1.7, 7.18, 27.78], [0.06, 5.92, 27.85], [0.21, 4.64, 29.56], [1.71, 8.48, 29.5], [5.07, 2.12, 7.8], [3.38, 1.12, 7.27], [3.38, 4.78, 9.1], [5.07, 3.61, 9.11], [5.07, 2.38, 10.82], [3.38, 1.19, 10.8], [3.38, 0.0, 12.49], [5.07, 3.59, 12.49], [5.07, 2.39, 14.18], [3.38, 1.2, 14.18], [3.38, 0.0, 15.87], [5.07, 3.59, 15.87], [5.07, 2.39, 17.56], [3.38, 1.2, 17.56], [3.38, 4.78, 19.25], [5.07, 3.59, 19.25], [5.07, 2.39, 20.94], [3.38, 1.2, 20.94], [3.38, 0.0, 22.63], [5.07, 3.59, 22.63], [5.07, 2.39, 24.32], [3.38, 1.2, 24.32], [3.4, 9.53, 25.99], [5.09, 3.62, 26.02], [5.11, 2.39, 27.66], [3.39, 1.26, 27.57], [3.42, 0.28, 29.33], [5.19, 3.52, 29.39], [5.07, 6.9, 7.8], [3.38, 5.9, 7.27], [3.38, 9.56, 9.1], [5.07, 8.39, 9.11], [5.07, 7.16, 10.82], [3.38, 5.97, 10.8], [3.38, 4.78, 12.49], [5.07, 8.37, 12.49], [5.07, 7.17, 14.18], [3.38, 5.98, 14.18], [3.38, 4.78, 15.87], [5.07, 8.37, 15.87], [5.07, 7.17, 17.56], [3.38, 5.98, 17.56], [3.38, 9.56, 19.25], [5.07, 8.37, 19.25], [5.07, 7.17, 20.94], [3.38, 5.98, 20.94], [3.38, 4.78, 22.63], [5.07, 8.37, 22.63], [5.07, 7.17, 24.32], [3.38, 5.98, 24.32], [3.38, 4.79, 26.03], [5.08, 8.32, 26.02], [5.09, 7.06, 27.73], [3.37, 5.93, 27.79], [3.52, 4.67, 29.48], [4.98, 8.5, 29.15], [0.93, 8.2, 50.27], [4.32, 8.2, 48.83], [0.94, 0.23, 49.09], [3.06, 0.23, 49.09], [5.57, 0.23, 49.08], [0.94, 8.19, 47.65], [4.31, 8.2, 46.83], [0.94, 8.2, 45.6], [4.32, 0.23, 45.51], [6.38, 0.23, 45.55], [2.26, 0.23, 45.54], [4.32, 8.2, 44.25], [0.94, 8.2, 43.5], [4.32, 8.2, 42.19], [0.94, 0.23, 42.19], [3.01, 0.22, 42.19], [5.63, 0.24, 42.18], [0.94, 8.2, 40.88], [4.32, 8.2, 40.13], [0.94, 8.2, 38.81], [4.32, 0.23, 38.81], [6.39, 0.22, 38.82], [2.25, 0.24, 38.81], [4.32, 8.2, 37.5], [0.94, 8.2, 36.75], [4.32, 8.2, 35.48], [0.94, 0.24, 35.48], [3.01, 0.23, 35.44], [5.62, 0.24, 35.44], [0.84, 8.23, 34.18], [4.33, 8.21, 33.43], [0.89, 8.2, 32.15], [4.31, 0.19, 32.14], [6.39, 0.31, 31.86], [2.23, 0.19, 32.26], [4.57, 8.05, 30.84], [0.93, 1.82, 50.27], [4.32, 1.82, 48.83], [0.94, 3.42, 49.09], [3.06, 3.42, 49.09], [5.57, 3.42, 49.08], [0.94, 1.82, 47.65], [4.31, 1.82, 46.83], [0.94, 1.82, 45.6], [4.32, 3.41, 45.51], [6.38, 3.41, 45.55], [2.26, 3.42, 45.54], [4.32, 1.82, 44.25], [0.94, 1.82, 43.5], [4.32, 1.82, 42.19], [0.94, 3.42, 42.19], [3.01, 3.41, 42.19], [5.63, 3.42, 42.18], [0.94, 1.82, 40.88], [4.32, 1.82, 40.13], [0.94, 1.82, 38.81], [4.32, 3.42, 38.81], [6.39, 3.41, 38.82], [2.25, 3.42, 38.81], [4.32, 1.82, 37.5], [0.94, 1.82, 36.75], [4.31, 1.82, 35.44], [0.93, 3.43, 35.4], [3.01, 3.41, 35.43], [5.62, 3.4, 35.45], [0.95, 1.79, 34.15], [4.33, 1.82, 33.31], [1.05, 1.87, 32.1], [4.38, 3.42, 32.02], [6.43, 3.36, 32.32], [2.33, 3.46, 32.23], [3.79, 1.09, 30.39], [0.93, 5.01, 50.27], [4.32, 5.01, 48.83], [0.94, 6.6, 49.09], [3.06, 6.6, 49.09], [5.57, 6.6, 49.08], [0.94, 5.01, 47.65], [4.31, 5.01, 46.83], [0.94, 5.01, 45.6], [4.32, 6.6, 45.51], [6.38, 6.6, 45.55], [2.26, 6.6, 45.54], [4.32, 5.01, 44.25], [0.94, 5.01, 43.5], [4.32, 5.01, 42.19], [0.94, 6.6, 42.19], [3.01, 6.6, 42.19], [5.63, 6.61, 42.18], [0.94, 5.01, 40.88], [4.32, 5.01, 40.13], [0.94, 5.01, 38.81], [4.32, 6.6, 38.81], [6.39, 6.6, 38.82], [2.25, 6.61, 38.81], [4.32, 5.01, 37.5], [0.94, 5.01, 36.75], [4.32, 5.0, 35.46], [0.93, 6.59, 35.42], [3.01, 6.6, 35.41], [5.62, 6.6, 35.46], [0.91, 5.02, 34.1], [4.39, 4.96, 33.38], [0.87, 5.04, 31.92], [4.24, 6.58, 32.22], [6.31, 6.64, 32.18], [2.21, 6.65, 32.3], [3.72, 5.27, 30.74]], "largest_force_eV_per_A": 0.061}, "notes_on_the_results": {"warnings": ["In r²SCAN's narrower gaps the two crystals' bands overlap, so charge that passes between them may make the offsets too small.", "The crystals have begun to react or mix, and the values include that. These atoms have lost at least half of their shortest bonds to their own crystal, and are bonded to the other: 1 O of SnO₂ (from Sn to B)."]}, "run_times": ["structure search with the learned potential PET-MAD and D3 (220 atoms): 438 s on 16 vCPUs (Intel Xeon).", "r²SCAN+rVV10 potentials and edges of a bulk crystal in our DFT code, 2 runs (2 to 6 atoms): 4 to 6 s each on 16 vCPUs (AMD EPYC, Intel Xeon).", "HSE06 band edges of a bulk crystal in our DFT code, 2 runs (2 to 6 atoms): 5 to 8 s each on 16 vCPUs (AMD EPYC, Intel Xeon).", "r²SCAN+rVV10 relaxation of a slab in our DFT code, 3 runs (108 to 220 atoms): 95 to 1,169 s each on 16 vCPUs (AMD EPYC, Intel Xeon).", "r²SCAN+rVV10 single point of a slab in our DFT code, 3 runs (108 to 220 atoms): 48 to 239 s each on 16 vCPUs (AMD EPYC)."]}